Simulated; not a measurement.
{"formula": "FrIn(SeO4)2", "space_group": "P-3", "property": "effective masses", "method": {"name": "r²SCAN without spin–orbit coupling or phonons, as the bare bands' conductivity masses, averaged over each edge's carriers at 300 K", "program": "The DFT code and BoltzTraP2 26.3.1"}, "notes": ["A carrier's mass is the harmonic mean over directions.", "The distance to the next band is the least at one k-point, among the states within 0.1 eV of the edge.", "Spin–orbit coupling on its heavy atoms can change the masses markedly.", "The remaining notes are on the crystal's structure and ground state.", "Nearly all the compounds of Fr from which the hull is built are copies of like elements' compounds, so a missing competing phase is likelier than usual.", "The gap in r²SCAN is typically 20 to 30% too narrow, by our tests."], "caution": "Some of these results are doubtful; see the notes after them.", "values": {"electron_mass_mₑ": 0.59, "electron_masses_by_direction_mₑ": {"in the ab plane": 0.52, "along c": 0.81}, "electron_density_of_states_mass_mₑ": 0.58, "effective_density_of_conduction_states_at_300_K_per_cm3": 1.1e+19, "conduction_bottom_at": "Γ", "distance_to_the_next_conduction_band_eV": 1.53, "hole_mass_mₑ": 4.8, "hole_masses_by_direction_mₑ": {"in the ab plane": 7.0, "along c": 2.9}, "hole_density_of_states_mass_mₑ": 8.3, "effective_density_of_valence_states_at_300_K_per_cm3": 6e+20, "valence_top_at": "A", "distance_to_the_next_valence_band_eV": 0.0}, "structure": {"cell": {"a": 5.169, "c": 9.37}, "sites": [["Fr", "1a", 0, 0, 0], ["In", "1b", 0, 0, 0.5], ["Se", "2d", "1/3", "2/3", 0.3044], ["O", "2d", "1/3", "2/3", 0.1316], ["O", "6g", 0.0447, 0.352, 0.3624]], "relaxed_in": "r²SCAN", "starting_structure": "a guess, made by putting other elements into another crystal's structure, with its cell estimated from like compounds, by learned potentials and a fit to DFT's volumes"}, "ground_state": {"method": "r²SCAN", "program": "dft", "energy_above_hull_meV_per_atom": 0, "magnetic_order": "none"}, "notes_on_the_results": {"notes": ["Two bands meet at the valence top, to within 5 meV."], "on_the_method": {"known_error": "We have no test on bands as narrow as its holes', whose masses depend strongly on the functional, and whose real carriers often hop as small polarons, while in our tests the electrons' masses of 12 semiconductors were 8% off HSE06's."}}, "run_times": {"this_property": ["r²SCAN single point with band energies (12 atoms, 48 k-points, bands at 52 k-points): 16 s on 4 vCPUs (AMD EPYC).", "r²SCAN single point with band energies, 4 runs (12 atoms, 48 k-points): from 12 s (bands at 184 k-points) to 23 s (bands at 320 k-points) on 16 vCPUs (AMD EPYC), summing to 69 s.", "BoltzTraP2, band interpolation and Boltzmann transport (12 atoms, 7 bands, 490 irreducible k-points): 7 s on 4 vCPUs (AMD EPYC).", "Together these used 20 vCPU-minutes."]}}